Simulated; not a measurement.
{"reaction": "TaI5 + N2H4 → Ta(NH2NH)I4 + HI", "what": "Protolysis in the gas: the NH2NH of N2H4 takes the place of I on Ta, and that leaves with its H.", "about": "One reaction of two uncharged molecules in the gas. The first is a precursor for atomic layer or chemical vapour deposition, a fragment of one or the product of its earlier exchanges, and the other a co-reactant, etchant, by-product or radical that it may meet. Such reactions run where doses overlap, and are only analogues of those on a surface. The reaction was listed by rule, so the same pair may react faster in another way, and its molecules may never have been made. Each is taken as a monomer, though some, such as BH3 and many of Al's, dimerise. Formulas show which atoms are joined, and no multiple bonds.", "method": {"program": "PySCF 2.15.1, in Gaussian basis sets with density fitting. Elements beyond Kr have scalar-relativistic core potentials, and lighter ones no relativity.", "search": "The learned potential OrbMol-v2 searched each molecule's shapes, conformers and spins. It sought the path from random guesses with the bonds half made, and by drawing the free molecules together, and followed each saddle down on both sides. Isomers of one complex are taken to interconvert freely.", "structures": "The lowest few forms of each molecule and the lowest path's saddles were relaxed in ωB97X-D3(BJ), in def2-TZVP with def2-SVP on C and H. So were that path's intermediates, and the reactants' complex and the deepest one where the potential binds them by over 34 kJ/mol, in one whole spin. That functional also gave the harmonic vibrations (by finite differences), the dipoles, the Mayer bond orders and the Hirshfeld charges, whose free atoms are spherical, spin-restricted Hartree–Fock ones.", "energies": "Single points on those structures in def2-TZVPD, with no counterpoise correction. ωB97M-V is the main method, and each molecule has the spin that is lowest in it. Open shells are unrestricted, and so is a singlet saddle, pair's complex or molecule with a partly filled d shell, where ωB97X-D3(BJ) finds that lower. Those states were tested for stability only in that functional, from which the others start. The d⁰ molecules of Cr, Ru and Os were tested too, unless a doubt says otherwise, but are taken as open shells only where all four functionals prefer that by 8 kJ/mol or more, since exact exchange favours it. Other singlet molecules are restricted and untested. r²SCAN has no exact exchange, and usually puts barriers too low. Spin–orbit coupling is left out, but for the levels of free O, OH and halogen atoms, which are from separate first-order PBE0 runs in our DFT code.", "CCSD(T)": "On restricted Hartree–Fock orbitals with a frozen core, in def2-TZVPP, plus MP2's change on going to def2-QZVPP. It isn't extrapolated to a complete basis. Transition metals' outer s and p shells, and the d shells of Ga to Br and In to I, are correlated in these valence bases with no counterpoise correction, which overbinds their saddles and complexes (by up to 26 kJ/mol, or 39%, in a few tests in MP2).", "thermal_terms": "Ideal gases at 1 bar, of rigid rotors with unscaled harmonic vibrations, each in one conformer. The entropy of modes under about 100 cm⁻¹ is damped by Grimme's formula. All the methods share these terms.", "rates": "Transition-state theory from the free reactants over each saddle, with Eckart's tunnelling. That is in series with their meeting, as hard spheres 5 Å across, and with the products' parting, by detailed balance with such a meeting (or for a single product, with its falling apart at kT/h). They're forward rates, in the limit of high pressure, with any complex in a steady state. An error of 10 kJ/mol changes one eightfold at 300 °C. The shared entropies' error can be tenfold too, and isn't in the spread."}, "known_errors": ["Against measurements on small molecules, ωB97M-V missed three of our five marks. Its reaction enthalpies are off by 7 kJ/mol on average (8%) in 27 cases with no transition metal, which passed, and by 20 (24%) in 14 with one, which missed. Its 16 rates of abstraction are off threefold on average, which passed. Its 12 other rates are off twentyfold, and their changes between like cases by 106%, which missed. The worst are its only two of transition metals: Ti(NMe2)4 with NH3 is ten million times too slow, for no known reason, and Fe(CO)4 with H2, which changes spin, 20,000 times too fast. Its 20 activation energies are off by 7 kJ/mol (42%), which missed. In that order CCSD(T), which lacks that Ti case, is off by 6%, 16%, elevenfold, eightfold and 21%. Four more cases have no calculated rate. Nearly all the rates are of silanes and germanes, and none is of Mo, W, Ru, Rh or Ir, nor of an exchange between centres, a silylation, an addition to an oxo or a transfer of O.", "In 47 random cases with a rate, most of them small, a separate search from other random starts gave one over ten times higher in 1 (2%), by 300,000 times, and over ten times lower in 2.", "DFT refines only the potential's lowest saddle for a stage, unless that fails. "], "molecules": {"TaI5": {"spin": "singlet", "reacting_bonds": ["Ta–I 2.61 Å, order 1.26"], "charges_e": ["Ta +0.34"], "dipole_D": 0.01, "symmetry_number": 6}, "N2H4": {"spin": "singlet", "reacting_bonds": ["H–N 1.02 Å, order 0.99"], "dipole_D": 2.04, "symmetry_number": 2}, "Ta(NH2NH)I4": {"search": "This form is from a further search, which started from a like molecule's form. It's 13 kJ/mol under the first search's in ωB97M-V, from which the path was sought.", "spin": "singlet", "reacting_bonds": ["Ta–N 1.94 Å, order 1.15; summed over that group's 2 donor atoms, 1.62"], "charges_e": ["Ta +0.40"], "dipole_D": 6.3, "symmetry_number": 1}, "HI": {"spin": "singlet", "reacting_bonds": ["H–I 1.61 Å, order 0.99"], "dipole_D": 0.51, "symmetry_number": 1}}, "reaction_enthalpy_at_298_K_kJ_mol": {"ωB97M-V": -61.1, "PW6B95-D3(BJ)": -40.8, "PBE0-D3(BJ)": -42.7, "r²SCAN-D4": -46.1, "CCSD(T)": -49.7, "range": "20.3 kJ/mol, 42% of their mean size", "signs": "agree"}, "of_which_zero_point_kJ_mol": -10.5, "reaction_entropy_at_298_K_J_mol_K": -19.4, "ωB97M-V_reaction_free_energy_at_1_bar_kJ_mol": {"100 °C": -54.4, "200 °C": -53.4, "300 °C": -52.7, "400 °C": -52.3}, "paths": [{"whole_spin": "singlet", "tries": 248, "path": "The lowest that one search found. A lower one may exist.", "another_search": "Those tries were in two searches, and the other's path is 2.2 powers of ten slower at 300 °C in ωB97M-V.", "stages": [{"saddle_between": "the reactants' complex and an intermediate that of the reacting bonds has only the old H–N and the new Ta–N, by descents in DFT", "imaginary_mode_cm-1": "45i", "enthalpy_over_the_free_reactants_at_298_K_kJ_mol": {"ωB97M-V": -50.2, "PW6B95-D3(BJ)": -46.1, "PBE0-D3(BJ)": -51.6, "r²SCAN-D4": -48.5, "range": "5.5 kJ/mol, 11% of their mean size", "signs": "agree"}, "of_which_zero_point_kJ_mol": 8.0, "entropy_at_298_K_J_mol_K": -197.2, "parting": ["Ta–I 3.91 Å, order 0.21", "H–N 1.05 Å, order 0.83"], "forming": ["Ta–N 2.20 Å, order 0.59; summed over that group's 2 donor atoms, 1.18", "H–I 2.39 Å, order 0.21"], "other_bonds_between_the_two": ["I–H 2.39 Å, order 0.21"], "charge_on_the_first_reactants_atoms_e": -0.36, "structure_Å": "Ta 0.00 0.00 0.00; I 1.92 -1.48 -3.07; I 2.35 -0.70 0.86; I 0.14 1.89 -1.78; I -2.34 -0.86 1.13; I -0.17 1.81 1.92; N -0.90 -1.21 -1.59; H -1.89 -1.43 -1.64; H -0.38 -1.19 -2.50; N -0.17 -2.07 -0.73; H 0.66 -2.41 -1.26; H -0.74 -2.77 -0.27"}, {"saddle_between": "an intermediate that of the reacting bonds has only the old H–N and the new Ta–N and the products' complex, by descents in DFT", "imaginary_mode_cm-1": "228i", "enthalpy_over_the_free_reactants_at_298_K_kJ_mol": {"ωB97M-V": -55.5, "PW6B95-D3(BJ)": -44.8, "PBE0-D3(BJ)": -57.1, "r²SCAN-D4": -64.0, "range": "19.2 kJ/mol, 35% of their mean size", "signs": "agree"}, "of_which_zero_point_kJ_mol": -8.8, "entropy_at_298_K_J_mol_K": -168.7, "parting": ["Ta–I 4.75 Å, order 0.03", "H–N 1.55 Å, order 0.17"], "forming": ["Ta–N 2.06 Å, order 0.85; summed over that group's 2 donor atoms, 1.41", "H–I 1.72 Å, order 0.80"], "charge_on_the_first_reactants_atoms_e": -0.21, "structure_Å": "Ta 0.00 0.00 0.00; I -1.35 0.84 2.06; I -0.02 -4.73 -0.40; I -1.62 1.34 -1.74; I 1.99 1.54 -0.81; I 1.62 -1.56 1.37; N -0.96 -1.67 -0.71; H -1.88 -1.65 -1.15; H -0.67 -3.14 -0.32; N 0.09 -1.46 -1.64; H -0.20 -1.15 -2.56; H 0.71 -2.27 -1.67"}], "lowest_complexes_found": [{"what": "the reactants' complex", "enthalpy_over_the_free_reactants_at_298_K_kJ_mol": {"ωB97M-V": -120.5, "PW6B95-D3(BJ)": -112.9, "PBE0-D3(BJ)": -110.8, "r²SCAN-D4": -98.9, "range": "21.6 kJ/mol, 19% of their mean size", "signs": "agree"}, "entropy_at_298_K_J_mol_K": -182.5, "parting": ["Ta–I 2.70 Å, order 1.09", "H–N 1.01 Å, order 0.92"], "forming": ["Ta–N 2.26 Å, order 0.48; summed over that group's 2 donor atoms, 0.95", "H–I 2.90 Å, order 0.00"], "charge_on_the_first_reactants_atoms_e": -0.45}, {"what": "an intermediate that of the reacting bonds has only the old H–N and the new Ta–N", "enthalpy_over_the_free_reactants_at_298_K_kJ_mol": {"ωB97M-V": -67.4, "PW6B95-D3(BJ)": -65.6, "PBE0-D3(BJ)": -76.3, "r²SCAN-D4": -80.8, "range": "15.2 kJ/mol, 21% of their mean size", "signs": "agree"}, "entropy_at_298_K_J_mol_K": -173.8, "parting": ["Ta–I 4.69 Å, order 0.05", "H–N 1.06 Å, order 0.81"], "forming": ["Ta–N 2.19 Å, order 0.60; summed over that group's 2 donor atoms, 1.20", "H–I 2.36 Å, order 0.27"], "other_bonds_between_the_two": ["I–H 2.36 Å, order 0.27"], "charge_on_the_first_reactants_atoms_e": -0.33}]}], "rates": {"°C": [100, 200, 300, 400], "log10_rate_constant_cm3_per_molecule_and_s": {"ωB97M-V": [-9.9, -11.0, -11.8, -12.3], "PW6B95-D3(BJ)": [-10.3, -11.5, -12.2, -12.7], "PBE0-D3(BJ)": [-9.7, -10.8, -11.7, -12.2], "r²SCAN-D4": [-10.0, -11.2, -11.9, -12.5], "range": [0.6, 0.7, 0.5, 0.5]}, "ωB97M-V_log10_chance_per_collision": [-0.5, -1.6, -2.5, -3.1], "ωB97M-V_limited_at_300_°C_by": "a saddle", "ωB97M-V_tunnelling_factor_at_the_highest_saddle": [1.0, 1.0, 1.0, 1.0]}, "doubts": ["Some of these results are doubtful; see the notes after them."], "notes_on_the_results": {"doubts": ["Its highest saddle lies below the free reactants in electronic energy, where transition-state theory overstates the rate. No barrier was sought on the way into the complex before it."]}, "run_times": ["search over shapes, conformers and spins, with the learned potential OrbMol-v2, 4 runs (2 to 10 atoms): 7 to 47 s each on 4 vCPUs (AMD EPYC, Intel Xeon).", "ωB97X-D3(BJ) relaxations and vibrations, and single points in four functionals, in PySCF (6 atoms): 1,069 s on 8 vCPUs (AMD EPYC).", "ωB97X-D3(BJ) relaxations and vibrations, and single points in four functionals, in PySCF, 2 runs (2 to 6 atoms): 11 to 35 s each on 4 vCPUs (AMD EPYC).", "ωB97X-D3(BJ) relaxations and vibrations, and single points in four functionals, in PySCF, 2 runs (10 atoms): 964 to 1,239 s each on 16 vCPUs (AMD EPYC).", "search for a reaction's path, with the learned potential OrbMol-v2, 2 runs (12 atoms): 275 to 663 s each on 16 vCPUs (AMD EPYC).", "ωB97X-D3(BJ) saddle search and vibrations, and single points in four functionals, in PySCF, 4 runs (12 atoms): 4,056 to 10,003 s each on 16 vCPUs (AMD EPYC, Intel Xeon).", "ωB97X-D3(BJ) relaxation of a complex, its vibrations, and single points in four functionals, in PySCF, 4 runs (12 atoms): 1,786 to 2,848 s each on 16 vCPUs (AMD EPYC).", "CCSD(T) in a triple-zeta basis, and MP2 in that and a quadruple-zeta one, in PySCF, 2 runs (6 to 10 atoms): 3,998 to 7,388 s each on 32 vCPUs (AMD EPYC).", "CCSD(T) in a triple-zeta basis, and MP2 in that and a quadruple-zeta one, in PySCF, 2 runs (2 to 6 atoms): 5 to 22 s each on 4 vCPUs (AMD EPYC)."]}